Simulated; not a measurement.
{"series": "Adsorption of OHx on Co(0001), with a full layer of H in fcc hollows", "what_changes": "the number of H", "about": "These values are gathered from the members' own records, and the series may have further members that aren't given here. A pair of members is compared in the methods that have both. The methods disagree on it if two put it in opposite orders, each by more than any stated margin, and it's otherwise too close to tell if one is within that margin. Signs are counted likewise. A percentage is null where the mean size is within the margin. Agreement between methods doesn't show that they're right.", "quantities": [{"quantity": "adsorption energy, in eV", "methods_and_checks": ["Plane-wave PAW DFT, with one adsorbate in a periodic slab's cell. A learned potential proposed the poses, r²SCAN+rVV10 relaxed the best, and the other functionals took its lowest structure, which they relaxed again on metals and left as it was elsewhere, so another form may be lower in them. Each value is for the lowest structure found in which the adsorbate stays whole, counted from the clean slab and the free adsorbate, and is negative for binding. A member that reacted in every start, or in effect in its lowest structure, is missing. Reactions weren't searched for and no barrier was calculated, so a member with no remark on a lower product may be only metastable too. Members can also differ in their cell, as each one's coverage shows, and unlike surfaces in their slab's thickness and in how fully they're ended."], "members": [{"member": "O", "note": "1.2 per nm²; O bonded to the surface's Co at 1.85 Å; the search also met a lower product of a reaction, at -5.04 eV in r²SCAN+rVV10; its class is unchecked against measurements", "r²SCAN+rVV10": -4.01, "rev-vdW-DF2": -4.46, "vdW-DF2": -3.85, "RPBE": -3.8}, {"member": "OH", "note": "1.2 per nm²; O bonded to the surface's Co at 2.00 Å; the search also met a lower product of a reaction, at -2.91 eV in r²SCAN+rVV10; its class is unchecked against measurements", "r²SCAN+rVV10": -2.18, "rev-vdW-DF2": -2.11, "vdW-DF2": -1.92, "RPBE": -1.55}, {"member": "H2O", "note": "1.2 per nm²; no bond to the surface; its class is unchecked against measurements", "r²SCAN+rVV10": -0.16, "rev-vdW-DF2": -0.12, "vdW-DF2": -0.13}], "agreement": {"margin": 0.05, "rev-vdW-DF2 against r²SCAN+rVV10": {"on_each_member's_sign": {"agree": 3, "disagree": 0}, "on_each_pair's_order": {"agree": 3, "disagree": 0}, "mean_difference": -0.113, "mean_absolute_difference_as_percent_of_the_mean_size": 8.8, "mean_absolute_difference_in_changes_between_members_as_percent_of_their_mean_size": 13.5}, "vdW-DF2 against r²SCAN+rVV10": {"on_each_member's_sign": {"agree": 3, "disagree": 0}, "on_each_pair's_order": {"agree": 3, "disagree": 0}, "mean_difference": 0.15, "mean_absolute_difference_as_percent_of_the_mean_size": 7.1, "mean_absolute_difference_in_changes_between_members_as_percent_of_their_mean_size": 6.0}, "RPBE against r²SCAN+rVV10": {"on_each_member's_sign": {"agree": 2, "disagree": 0}, "on_each_pair's_order": {"agree": 1, "disagree": 0}, "mean_difference": 0.42, "mean_absolute_difference_as_percent_of_the_mean_size": 13.6, "mean_absolute_difference_in_changes_between_members_as_percent_of_their_mean_size": 23.0}}}]}